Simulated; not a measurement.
{"property": "how strain changes a point defect's energies", "host": "cuprite Cu2O", "formula": "Cu2O", "defect": "Cl on a site of O paired with Na on a site of Cu", "symbol": "Cl_O–Na_Cu", "method": "Plane-wave PAW DFT, in a supercell of 120 sites with one k-point away from Γ, Gaussian smearing of 0.01 eV and no symmetry, at 0 K and without vibrations, dispersion or spin–orbit coupling. Each charge starts from its own lowest site, structure and spin, which a search of many sites, rebonded shapes and random moves had found in r²SCAN and HSE06, without strain and with an older build. HSE06 relaxed the atoms to 0.005 eV/Å without strain, and to 0.01 at each strain of the series. DD-r²SCAN, r²SCAN and HSEsol each moved the atoms again, without strain. Each method has its own lattice and elastic constants, and its cutoff's middle is 510 eV in HSE06, 570 eV in DD-r²SCAN, 570 eV in r²SCAN and 570 eV in HSEsol. DD-r²SCAN is a dielectric-dependent global hybrid on r²SCAN, whose 12.1% of exact exchange is the inverse of r²SCAN's optical permittivity. Each relaxed cell was searched for lower electronic states. A strained one starts from the unstrained structure and magnetic order, so another form may come lower under strain. Dipoles come from the stress less the perfect supercell's, averaged over the defect's own symmetry. Charged formation energies have Kumagai and Oba's correction, with r²SCAN's static permittivity and its slope in the strain. Their dipoles take the band edge's own slope, in place of the program's estimated offset.", "known_error": "Against measurements, and as a share of their mean size, HSE06 missed the volumes of 12 dopants in Si, Ge, GaAs and diamond by 20% on average, the pressure shifts of 16 levels in Si, Ge, GaAs and InP by 19%, and the traceless dipoles of 6 defects in Si and diamond by 26%, with every clear sign right. Most of those levels' shifts are largely the band's own. No other host was checked, and so no oxide or nitride.", "definitions": "Strain and stress are positive in tension. The conventional cell's a lies along x and its b in the plane of x and y, and tensors are listed as xx, yy, zz, yz, xz and xy. The elastic dipole is minus the formation energy's slope in the strain, with the atoms' chemical potentials fixed. The relaxation volume is that energy's slope in the pressure, where 1 Å³ is 6.24 meV/GPa. It's the crystal's change of volume at a fixed number of sites. An atom's listed neighbours are only its nearest, and may leave out bonds that are over about a tenth longer. A charged defect's values depend on where its electrons go, and have the Fermi level tied to the valence band's top unless they name the conduction band. Where a strain splits either edge, dipoles and slopes take its mean, while the series takes the highest valence state and the lowest conduction one. Under biaxial strain the crystal is a film on the named plane with a free face, and under uniaxial stress a bar along the named direction with free sides, both by linear elasticity. Slopes are for the printed orientation under each equivalent plane or direction. The series takes at each sign the one that lowers the energy most, as if the defect could turn. The values hold only for the printed form and its copies under the host's symmetry. Any form on an unlike site or along an unlike bond wasn't strained, though it can lie close in energy and have slopes of the other sign.", "notes": ["By the search it can also take the charge -1, at which it wasn't strained.", "r²SCAN has no value for the charge +1, since an atom moved 1.30 Å from HSE06's structure.", "In HSE06 an atom of the charge +1 moved 1.3 Å from the structure that the search had found."], "host_crystal": {"space_group": "Pn-3m", "a_b_c_Å": {"HSE06": [4.282, 4.282, 4.282], "DD-r²SCAN": [4.249, 4.249, 4.249], "r²SCAN": [4.247, 4.247, 4.247], "HSEsol": [4.227, 4.227, 4.227]}, "volume_per_atom_Å3": {"HSE06": 13.08, "DD-r²SCAN": 12.78, "r²SCAN": 12.77, "HSEsol": 12.59}, "bulk_modulus_GPa": {"HSE06": 114, "DD-r²SCAN": 126, "r²SCAN": 128, "HSEsol": 129}, "elastic_constants_in_HSE06_GPa": {"C11": 127, "C12": 108, "C44": 13}, "band_gap_eV": {"HSE06": 1.97, "DD-r²SCAN": 1.83, "r²SCAN": 0.79, "HSEsol": 2.05}, "gap_under_pressure_meV_per_GPa": {"HSE06": 23.9, "DD-r²SCAN": 20.7, "r²SCAN": 18.2, "HSEsol": 23.0}, "dipole_to_add_per_unit_charge_for_the_conduction_band_in_HSE06_eV": [2.7, 2.7, 2.7, 0.0, 0.0, 0.0]}, "states": [{"charge": 1, "net_spin_μB": 0, "structure_in_HSE06": {"point_group_within_0.1_Å": "m", "in_words": "One Na has 1 O at 2.08 Å, 1 Cl at 2.48 Å and 1 Cu at 2.99 Å, and lies 0.33 Å from a site of Cu, which in the perfect crystal has 2 neighbours at a mean 1.85 Å. One Cl has 3 Cu at 2.13 Å and 1 Na at 2.48 Å, and lies 0.28 Å from a site of O, which in the perfect crystal has 4 neighbours at a mean 1.85 Å. The host's other largest moves are O by 0.56 Å, Cu by 0.41 Å, Cu by 0.39 Å and O by 0.35 Å.", "nearest_atoms_Å": ["Na -0.72 0.71 -0.72", "Cl 0.72 -0.71 0.72", "O -1.90 1.95 -1.89", "Cu 1.89 0.61 1.92", "Cu 1.85 -1.82 -0.70", "Cu -0.63 -1.91 1.86", "Cu -2.83 0.71 -2.83", "O 2.89 1.76 2.93"]}, "Bader_charges_and_volumes_in_HSE06": "Na +0.84 e and 8.8 Å³; Cl -0.61 e and 20.3 Å³; the perfect host's Cu +0.58 e and 14.2 Å³; the perfect host's O -1.16 e and 10.9 Å³", "elastic_dipole_eV": {"HSE06": [19.5, 19.5, 19.6, -0.7, 0.7, -0.6], "DD-r²SCAN": [20.2, 20.3, 20.5, -0.5, 0.6, -0.5], "HSEsol": [20.7, 20.7, 20.8, -0.6, 0.6, -0.5]}, "relaxation_volume_Å3": {"HSE06": 27.5, "DD-r²SCAN": 25.8, "HSEsol": 25.9}, "relaxation_volume_with_the_Fermi_level_at_the_conduction_band_Å3": {"HSE06": 31.3, "DD-r²SCAN": 29.1, "HSEsol": 29.5}, "slopes_of_the_formation_energy": {"meV_per_%_of_biaxial_strain": {"(0 0 1)": {"HSE06": -58, "DD-r²SCAN": -47, "HSEsol": -51}, "(0 1 0), (1 0 0)": {"HSE06": -60, "DD-r²SCAN": -53, "HSEsol": -54}}, "meV_per_%_of_strain_under_uniaxial_stress": {"[1 1 0], [1 0 -1], [0 1 1]": {"HSE06": -11, "DD-r²SCAN": -7, "HSEsol": -8}, "[1 0 1], [0 1 -1]": {"HSE06": -30, "DD-r²SCAN": -23, "HSEsol": -25}, "[1 -1 0]": {"HSE06": -28, "DD-r²SCAN": -20, "HSEsol": -23}}}}], "agreement_of_the_methods": "Each of the defect's volumes and slopes has 3 methods. Of the 7 that aren't close to zero, they agree on every sign, and their range is a median 18% of the largest size.", "series_in_HSE06": {"hydrostatic_pressure": {"volume_change_%": [-1.5, 0.0, 1.5], "pressure_GPa": [1.77, 0.0, -1.64], "band_gap_eV": [2.007, 1.966, 1.925], "charge_+1": {"change_in_formation_energy_meV": [295, 0, -290], "the_same_at_the_conduction_band_meV": [336, 0, -331], "mean_distance_from_Na_to_its_1_nearest_O_Å": [2.063, 2.075, 2.088], "mean_distance_from_Cl_to_its_3_nearest_Cu_Å": [2.122, 2.134, 2.147]}}, "biaxial_strain_on_(0 0 1)_unless_another_is_named": {"strain_%": [-2.0, -1.0, 0.0, 1.0, 2.0], "stress_GPa": [-1.04, -0.52, 0.0, 0.51, 1.02], "volume_change_per_unit_strain": 0.3, "band_gap_eV": [1.921, 1.945, 1.966, 1.904, 1.847], "rise_of_the_valence_top_beyond_its_mean_slope_meV": [54, 27, 0, 51, 96], "charge_+1": {"plane": ["(0 0 1)", "(0 0 1)", null, "(0 1 0)", "(0 1 0)"], "change_in_formation_energy_meV": [158, 82, 0, -10, -31], "the_same_at_the_conduction_band_meV": [113, 61, 0, -71, -150], "mean_distance_from_Na_to_its_1_nearest_O_Å": [2.072, 2.073, 2.075, 2.078, 2.081], "mean_distance_from_Cl_to_its_3_nearest_Cu_Å": [2.131, 2.133, 2.134, 2.137, 2.141]}}, "uniaxial_stress_along_[1 1 0]_unless_another_is_named": {"strain_%": [-1.0, 0.0, 1.0], "stress_GPa": [-0.35, 0.0, 0.35], "volume_change_per_unit_strain": 0.1, "band_gap_eV": [1.945, 1.966, 1.945], "rise_of_the_valence_top_beyond_its_mean_slope_meV": [23, 0, 17], "charge_+1": {"direction": ["[1 0 -1]", null, "[1 0 1]"], "change_in_formation_energy_meV": [31, 0, -14], "the_same_at_the_conduction_band_meV": [10, 0, -35], "mean_distance_from_Na_to_its_1_nearest_O_Å": [2.075, 2.075, 2.077], "mean_distance_from_Cl_to_its_3_nearest_Cu_Å": [2.133, 2.134, 2.135]}}}, "run_times": ["HSE06 relaxation and search for lower states of the perfect supercell, in the DFT code (120 atoms): 37 s on one H200.", "HSE06 relaxation and search for lower states, in the DFT code (120 atoms): 43 s on one H100.", "HSE06 relaxations and searches for lower states under strain of the perfect supercell, in the DFT code, 4 runs (120 atoms): 62 to 123 s each on one H200.", "HSE06 relaxations and searches for lower states under strain of the perfect supercell, in the DFT code (120 atoms): 118 s on one H100.", "HSE06 relaxations and searches for lower states under strain, in the DFT code (120 atoms): 261 s on one H100.", "DD-r²SCAN relaxation and search for lower states of the perfect supercell, in the DFT code (120 atoms): 50 s on one H100.", "DD-r²SCAN relaxation and search for lower states, in the DFT code (120 atoms): 53 s on one H100.", "r²SCAN relaxation and search for lower states of the perfect supercell, in the DFT code (120 atoms): 319 s on 8 vCPUs (AMD EPYC).", "r²SCAN relaxation and search for lower states, in the DFT code (120 atoms): 619 s on 8 vCPUs (AMD EPYC 9755).", "HSEsol relaxation and search for lower states of the perfect supercell, in the DFT code (120 atoms): 57 s on one H200.", "HSEsol relaxation and search for lower states, in the DFT code (120 atoms): 62 s on one H100."]}